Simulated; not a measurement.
{"title": "Ordered monolayers of R–PO(OH)₂ (R = phenyl) on bare Au(111)", "method": "Plane-wave PAW DFT in VASP 6.6.1, at 0 K with no vibrations. rev-vdW-DF2 relaxed the structures, and r²SCAN+rVV10, optB88-vdW and BEEF-vdW are single points on those. The three vdW-DFs use VASP's recommended PAW datasets at 500 eV, and r²SCAN+rVV10 harder ones at 600 eV. The single points have real-space projectors, a dipole correction and on a metal a finer mesh of k-points than the relaxations. Smearing is Gaussian, of 0.15 eV on a metal and otherwise 0.03, and energies are extrapolated to none. At each density, rigid molecules with extended chains were packed from random starts, the learned potential PET-MAD-S with D3 relaxed and varied the best of those, and DFT relaxed the lowest few. The free molecule is the lowest of up to four conformers, with its chain extended. A second search on the potential began from the lowest arrangements of the heads and their protons that it had found with ethyl tails.", "known_errors": "This kind of calculation missed our marks against measured monolayers, each of which was compared at its measured density, or else at the one with the lowest energy per molecule. For 33 layers the change of work function was off by 0.5 to 0.6 eV (69 to 87%, by the functional), mostly too negative, which is about as poor as guessing one value. Only 8 of those were measured from a clean face, and there rev-vdW-DF2 was off by 0.4 eV (56%). The tilts of 22 were off by 23° (109%), mostly too large. The thicknesses of 13 were off by 18%, and the densities of 18 by 19%, both mostly too small. The energies are unchecked. A second, harder search of 55 random layers found a packing over 0.1 eV lower for 3 of them, by up to 0.3 eV (16%). It moved their changes of work function, which depend strongly on the packing, by about 0.14 eV (12%) on average, and by up to 1.6 eV. Finer k-points moved 16 layers' energies by at most 0.02 eV (0.3% on average). The layer is a perfect crystal with at most three molecules in its cell, on a flat face. So small a cell can space the heads unevenly, which overstates a layer's crowding. A real layer has disordered chains, domains and pinholes, and may rebuild the face, as thiolates do on Cu, Ag and Au by binding adatoms. The search started from the stated form of the head, with acidic protons free to move, so another form may be lower. No barrier to forming the layer, or to its falling apart, was calculated. The energies leave out the entropy that a gas loses on binding, and any solvent, so they don't by themselves say which density forms. ", "face": {"name": "bare Au(111)", "made": "The slab was cut from the bulk crystal, with 4 atomic layers. The lowest 2 are held at the bulk's places. It keeps the lattice constants of r²SCAN+rVV10, and was relaxed again in each layer's own cell.", "caveat": "The slab lacks the real face's herringbone reconstruction."}, "molecule": {"formula": "C₆H₇O₃P", "smiles": "OP(=O)(O)c1ccccc1", "R": "phenyl"}, "equation": "R–PO(OH)₂ → RPO₃H* + ½ H₂", "notation": "* marks what is on the face, and a negative energy is downhill from the clean face and the gas. A tilt is from the face's normal, and the thickness runs from the clean face's highest atom to each molecule's highest, both other than H, and is averaged over the cell's molecules. The change of work function is that of the vacuum level over the face, against that under the slab.", "layers": [{"molecules_per_nm²": 4.58, "area_per_molecule_Å²": 21.8, "molecules_in_the_cell": 2, "k_points": "5×8", "energy_of_the_equation_per_molecule_eV": {"rev-vdW-DF2": -0.87, "r²SCAN+rVV10": -1.06, "optB88-vdW": -1.1, "BEEF-vdW": -0.26}, "energy_per_area_in_rev-vdW-DF2_eV_per_nm²": -4.0, "change_of_work_function_eV": {"rev-vdW-DF2": -1.28, "r²SCAN+rVV10": -1.13, "optB88-vdW": -1.21, "BEEF-vdW": -1.03}, "work_function_of_the_clean_slab_eV": {"rev-vdW-DF2": 5.48, "r²SCAN+rVV10": 5.29, "optB88-vdW": 5.5, "BEEF-vdW": 5.38}, "tilt_of_each_tail_degrees": [14, 14], "thickness_Å": 7.3, "each_molecule's_bonds_to_the_face_Å": ["O–Au 2.23, O–Au 2.31", "O–Au 2.23, O–Au 2.31"], "packings_relaxed_with_the_potential": 236, "DFT's_other_packings_above_it_eV_per_molecule": [0.07, 0.11, 0.12]}, {"molecules_per_nm²": 3.92, "area_per_molecule_Å²": 25.5, "molecules_in_the_cell": 2, "k_points": "4×9", "energy_of_the_equation_per_molecule_eV": {"rev-vdW-DF2": -0.73, "r²SCAN+rVV10": -0.91, "optB88-vdW": -0.94, "BEEF-vdW": -0.19}, "energy_per_area_in_rev-vdW-DF2_eV_per_nm²": -2.9, "change_of_work_function_eV": {"rev-vdW-DF2": -1.19, "r²SCAN+rVV10": -1.05, "optB88-vdW": -1.13, "BEEF-vdW": -0.94}, "work_function_of_the_clean_slab_eV": {"rev-vdW-DF2": 5.49, "r²SCAN+rVV10": 5.3, "optB88-vdW": 5.51, "BEEF-vdW": 5.39}, "tilt_of_each_tail_degrees": [14, 14], "thickness_Å": 7.3, "each_molecule's_bonds_to_the_face_Å": ["O–Au 2.25, O–Au 2.32", "O–Au 2.25, O–Au 2.32"], "packings_relaxed_with_the_potential": 236, "DFT's_other_packings_above_it_eV_per_molecule": [0.01, 0.08, 0.09]}, {"molecules_per_nm²": 3.43, "area_per_molecule_Å²": 29.1, "molecules_in_the_cell": 1, "k_points": "7×8", "energy_of_the_equation_per_molecule_eV": {"rev-vdW-DF2": -0.65, "r²SCAN+rVV10": -0.79, "optB88-vdW": -0.87, "BEEF-vdW": -0.26}, "energy_per_area_in_rev-vdW-DF2_eV_per_nm²": -2.2, "change_of_work_function_eV": {"rev-vdW-DF2": -0.82, "r²SCAN+rVV10": -0.7, "optB88-vdW": -0.82, "BEEF-vdW": -0.59}, "work_function_of_the_clean_slab_eV": {"rev-vdW-DF2": 5.46, "r²SCAN+rVV10": 5.26, "optB88-vdW": 5.47, "BEEF-vdW": 5.35}, "tilt_of_each_tail_degrees": [36], "thickness_Å": 6.8, "each_molecule's_bonds_to_the_face_Å": ["O–Au 2.22, O–Au 2.33"], "packings_relaxed_with_the_potential": 187, "DFT's_other_packings_above_it_eV_per_molecule": [0.0, 0.26]}], "between_the_densities": {"molecules_per_nm²_with_the_lowest_energy_per_molecule": {"rev-vdW-DF2": 4.58, "r²SCAN+rVV10": 4.58, "optB88-vdW": 4.58, "BEEF-vdW": 3.43}, "one_density_is_within_0.05_eV_of_the_lowest_in_every_method": true, "energy_of_each_added_molecule_eV": {"from 3.43 to 3.92 per nm²": {"rev-vdW-DF2": -1.3, "r²SCAN+rVV10": -1.8, "optB88-vdW": -1.4, "BEEF-vdW": 0.3}, "from 3.92 to 4.58 per nm²": {"rev-vdW-DF2": -1.7, "r²SCAN+rVV10": -1.9, "optB88-vdW": -2.1, "BEEF-vdW": -0.7}}, "note": "An added molecule's energy is a small difference between two layers, which magnifies their errors several times."}, "structure_of_one_layer": {"molecules_per_nm²": 4.58, "cell_Å": [[-4.349, 7.533, 0.0], [-4.349, -2.511, 0.0], [0.0, 0.0, 36.0]], "atoms_Å": ["Au -1.45 -0.84 1.00 held", "Au -4.35 5.86 3.37 held", "Au -2.88 5.03 5.74", "Au -5.73 1.73 8.09", "Au -4.35 4.18 1.00 held", "Au -2.90 3.35 3.37 held", "Au -1.43 2.52 5.75", "Au -4.30 -0.81 8.16", "Au -7.25 4.18 1.00 held", "Au -5.80 3.35 3.37 held", "Au -4.33 2.52 5.74", "Au -2.85 1.69 8.10", "Au -2.90 1.67 1.00 held", "Au -1.45 0.84 3.37 held", "Au -0.01 0.01 5.78", "Au -7.21 4.22 8.10", "Au -5.80 1.67 1.00 held", "Au -4.35 0.84 3.37 held", "Au -2.89 -0.02 5.78", "Au -1.40 -0.81 8.16", "Au -4.35 -0.84 1.00 held", "Au -2.90 -1.67 3.37 held", "Au -5.78 5.04 5.75", "Au -4.26 4.21 8.09", "O -5.60 1.70 10.40", "P -5.60 0.26 10.97", "O -4.61 -0.72 10.37", "O -7.09 -0.32 10.83", "C -5.24 0.37 12.73", "C -3.92 0.20 13.17", "C -3.62 0.33 14.52", "C -4.63 0.62 15.44", "C -5.95 0.78 15.01", "C -6.26 0.66 13.65", "H -7.78 0.42 10.74", "H -3.14 -0.03 12.44", "H -2.59 0.20 14.86", "H -4.39 0.72 16.50", "H -6.75 1.00 15.72", "H -7.29 0.77 13.32", "O -1.47 -1.13 10.37", "P -1.12 -2.48 10.97", "O 0.13 -3.20 10.40", "O -2.36 -3.48 10.82", "C -0.85 -2.22 12.73", "C -1.10 -3.25 13.65", "C -0.84 -3.05 15.01", "C -0.32 -1.83 15.44", "C -0.07 -0.80 14.53", "C -0.34 -0.99 13.17", "H -2.07 -4.45 10.74", "H -1.52 -4.21 13.32", "H -1.04 -3.86 15.72", "H -0.11 -1.68 16.51", "H 0.33 0.15 14.87", "H -0.14 -0.20 12.44"]}, "run_times": ["rev-vdW-DF2 relaxation of a molecule in VASP, with the learned potential PET-MAD-S choosing the steps, 2 runs (17 atoms): 363 to 450 s each on 32 vCPUs (AMD EPYC, Intel Xeon).", "single points of a molecule in VASP, in rev-vdW-DF2, optB88-vdW, BEEF-vdW (17 atoms): 207 s on 32 vCPUs (Intel Xeon).", "single points of a molecule in VASP, in r²SCAN+rVV10 (17 atoms): 248 s on 32 vCPUs (AMD EPYC).", "rev-vdW-DF2 relaxation of a molecule in VASP, with the learned potential PET-MAD-S choosing the steps (2 atoms): 160 s on 8 vCPUs (AMD EPYC).", "single points of a molecule in VASP, in rev-vdW-DF2, optB88-vdW, BEEF-vdW (2 atoms): 206 s on 8 vCPUs (AMD EPYC).", "single points of a molecule in VASP, in r²SCAN+rVV10 (2 atoms): 183 s on 8 vCPUs (AMD EPYC).", "search over packings with the learned potential PET-MAD-S and D3, 12 runs (48 to 60 atoms): 192 to 529 s each on 32 vCPUs (AMD EPYC, Intel Xeon).", "rev-vdW-DF2 relaxation in VASP, with the learned potential PET-MAD-S choosing the steps, 8 runs (56 to 60 atoms): 731 to 1,892 s each on 32 vCPUs (AMD EPYC, Intel Xeon).", "rev-vdW-DF2 relaxation in VASP, with the learned potential PET-MAD-S choosing the steps, 11 runs (16 to 32 atoms): 495 to 1,427 s each on 16 vCPUs (AMD EPYC).", "single points in VASP, in rev-vdW-DF2, optB88-vdW, BEEF-vdW, 4 runs (56 to 60 atoms): 1,538 to 2,198 s each on 32 vCPUs (AMD EPYC, Intel Xeon).", "single points in VASP, in rev-vdW-DF2, optB88-vdW, BEEF-vdW, 6 runs (16 to 32 atoms): 1,176 to 2,278 s each on 16 vCPUs (AMD EPYC).", "single points in VASP, in r²SCAN+rVV10, 6 runs (16 to 60 atoms): 1,209 to 4,820 s each on 32 vCPUs (AMD EPYC, Intel Xeon).", "single points in VASP, in rev-vdW-DF2, with spin, 2 runs (56 to 60 atoms): 497 to 773 s each on 32 vCPUs (AMD EPYC).", "search over packings with the learned potential PET-MAD-S and D3, 6 runs (28 to 32 atoms): 153 to 317 s each on 16 vCPUs (AMD EPYC).", "single points in VASP, in rev-vdW-DF2, with spin (32 atoms): 538 s on 16 vCPUs (AMD EPYC)."]}